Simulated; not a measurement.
{"material": "P6₃/mmc Ti₃Al(20-21) on P6₃mc CdSe(10-10)", "family": "metals on semiconductors and insulators", "design": {"substrate": "CdSe", "film": "Ti3Al", "fit": 1}, "method": "One abrupt interface between two stoichiometric slabs in vacuum, at 0 K, with the film strained to the substrate. Indices are on the axes of each space group's standard setting. Each crystal was relaxed beforehand in r²SCAN+rVV10 in VASP. The learned potential PET-MAD ranked its faces and endings, and with D3 chose the arrangement, and but for magnetic metals and some other magnets set the film's thinning and inner displacements and each slab's far face, which DFT holds as they are. r²SCAN+rVV10 in our DFT code (PAW, 480 eV, dipole correction) relaxed up to 6 Å on each side of the interface, and the same atoms of each slab alone, for up to three pairs of endings. The values are those of the pair with the highest work of separation less the cost of its two cuts, which is the potential's less what the bare slabs gain in DFT. Band edges are those of the unstrained bulk crystals in HSE06, plus any spin–orbit shift from r²SCAN in VASP, lined up by the atoms' potentials in each slab's middle, and followed to the interface along any field there.", "check_against_measurements": {"summary": "The barriers were compared with published measurements on 249 pairs, whatever face was measured and with a pair's two barriers related by its measured gap, and were 0.45 eV off for electrons and 0.53 for holes (root mean square), with the largest misses on wide gaps. Their differences between two substrates under one metal beat predicting none, though for electrons only narrowly without the gaps of over 5 eV, but those between two metals on one substrate didn't: they were 0.44 eV off against 0.38, though 70% of those measured at 0.2 eV or more had the right sign. The works were compared with those of 62 pairs, mostly from liquid drops on ceramics or glass and then raised by 28% (the median by which the solid metals' calculated surface energies exceed their liquids' measured surface tensions), and were 0.76 J/m² too high on average, most of all on nitrides, SiC and diamond, and their differences were worse than predicting none (1.04 against 0.54 J/m²). The dipole is unchecked. Where two metals' barriers were calculated to differ by 0.65 eV or more, the measured difference was typically a third of that, so a ranking of metals is the calculation's, and may not hold in real contacts. The 25 electron barriers that were calculated at 0.6 eV or less, with 1.5 eV or more for holes, were 0.5 eV too low on average. About a fifth of the library was added after this comparison: most of its magnets, ordered alloys and semimetals, every crystal of over 24 atoms, and those with Pr, Nd or a noble gas. Eleven electron barriers with those metals, seven of them Cr's, were then 0.77 eV off, or 0.43 without Cr on BN, which was 2.2 eV too low. Three more were stopped unfinished.", "properties": {"electron barrier": {"bar": "missed, with an error in a change of substrate of 0.63 eV, against a bar of 0.40 and 1.31 for predicting no change", "least_change_taken_as_resolved": "0.65 eV"}, "hole barrier": {"bar": "missed, with an error in a change of substrate of 0.80 eV, against a bar of 0.40 and 1.71 for predicting no change", "least_change_taken_as_resolved": "0.8 eV"}}, "failed": {"a barrier's change between two metals on one substrate": "an error of 0.44 eV, against a bar of 0.40 and 0.38 for predicting no change", "work of separation": "an error in a change of 1.04 J/m², against a bar of 0.45 and 0.54 for predicting no change"}}, "known_limit": "Against measurements of liquid metals on crystals with a gap, this method's works of separation did worse than predicting no change. They are those of ideal, clean faces, and can be many times the measured ones, above all on diamond, SiC and nitrides.", "warnings": ["Nothing tests how far the two crystals would react in time, or whether this interface could be grown. Other faces, endings or oxygen contents can give very different values."], "caution": "Some of these results are doubtful; see the notes after them.", "substrate": {"formula": "CdSe", "space_group": "P6_3mc", "lattice_lengths_A": [4.328, 4.328, 7.049], "face": "(10-10)", "cells_in_the_ending": 1, "outer_planes_before_relaxing": "CdSe, CdSe at 1.2 Å", "on_the_relaxed_bare_face": "each element's outermost atom lies at a depth of 0.0 Å for Se and 0.8 Å for Cd", "hse06_gap_eV": 1.46, "r2scan_rvv10_gap_without_spin_orbit_coupling_eV": 1.08, "spin_orbit_coupling_included": true, "bare_ionisation_energy_eV": 6.23, "bare_electron_affinity_eV": 4.77}, "film": {"formula": "Ti3Al", "space_group": "P6_3/mmc", "lattice_lengths_A": [5.74, 5.74, 4.624], "face": "(20-21)", "cells_in_the_ending": 1, "outer_planes_before_relaxing": "Ti₃Al, Ti₃Al at 0.4 Å, Ti₃Al at 2.2 Å, Ti₃Al at 2.6 Å", "on_the_relaxed_bare_face": "each element's outermost atom lies at a depth of 0.0 Å for Al and 0.1 Å for Ti", "note": "The lattice lengths are the unstrained crystal's, and the bare levels the strained film's.", "bare_work_function_eV": 4.23}, "fit": "2 cells of Ti₃Al(20-21) on 4 of CdSe(10-10), with [11-2-6] along [2-42-3], in 122.0 Å² and 192 atoms; the film is strained by +5.0% and −3.5% in the plane and +0.0% along its normal", "values": {"electron_barrier_eV": -0.2, "hole_barrier_eV": 1.66, "work_of_separation_J_per_m2": 1.79, "shortest_distance_across_A": 2.64, "interface_dipole_eV": -0.33}, "standard_errors": {"electron_barrier_eV": 0.2, "hole_barrier_eV": 0.2, "interface_dipole_eV": 0.2}, "definitions": {"electron_barrier_eV": "The substrate's conduction edge less the Fermi level.", "hole_barrier_eV": "The Fermi level less the substrate's valence edge.", "work_of_separation_J_per_m2": "The energy to part the interface into two relaxed slabs, with the film still strained.", "shortest_distance_across_A": "The shortest distance between an atom of the substrate and one of the film.", "interface_dipole_eV": "How far joining raises the film's levels against the substrate's, from where a common vacuum level puts them.", "standard_errors": "Rough allowances for tied endings, a field in a slab, charge in r²SCAN's bands or a semimetal's gap on the k-mesh. They aren't statistical, and leave out the method's own error."}, "search": ["the learned potential PET-MAD, with D3's dispersion, relaxed 32 placings, and has a work of separation of 1.96 J/m² for this one", "CdSe ends, before relaxing and in one cell of its face, in CdSe, CdSe at 1.2 Å", "Ti₃Al ends, before relaxing and in one cell of its face, in Ti₃Al, Ti₃Al at 0.4 Å, Ti₃Al at 2.2 Å, Ti₃Al at 2.6 Å"], "other_endings": [], "bonding": "shortest distance across 2.64 Å (Ti–Se, the film's atom first); contacts within 1.17 times their covalent radii and 0.7 Å of both atoms' shortest: Ti–Se 9.8 per nm² at 2.64–2.94 Å, Ti–Cd 9.8 per nm² at 2.79–3.24 Å, Al–Cd 0.8 per nm² at 2.90 Å", "structure": {"cell_A": [[8.657, 7.049, 0.0], [-8.657, 7.049, 0.0], [0.0, 0.0, 48.0]], "symbols": "Cd Se Cd Se Cd Se Cd Se Cd Se Cd Se Cd Se Cd Se Cd Se Cd Se Cd Se Cd Se Cd Se Cd Se Cd Se Cd Se Cd Se Cd Se Cd Se Cd Se Cd Se Cd Se Cd Se Cd Se Cd Se Cd Se Cd Se Cd Se Cd Se Cd Se Cd Se Cd Se Cd Se Cd Se Cd Se Cd Se Cd Se Cd Se Cd Se Cd Se Cd Se Cd Se Cd Se Cd Se Cd Se Cd Se Cd Se Cd Se Ti Ti Al Ti Ti Al Ti Ti Ti Ti Al Ti Ti Al Ti Ti Ti Ti Al Ti Ti Al Ti Ti Ti Ti Al Ti Ti Al Ti Ti Ti Ti Al Ti Ti Al Ti Ti Ti Ti Al Ti Ti Al Ti Ti Ti Ti Al Ti Ti Al Ti Ti Ti Ti Al Ti Ti Al Ti Ti Ti Ti Al Ti Ti Al Ti Ti Ti Ti Al Ti Ti Al Ti Ti Ti Ti Al Ti Ti Al Ti Ti Ti Ti Al Ti Ti Al Ti Ti", "substrate_atoms": 96, "positions_from_the_learned_potential_A": [[6.5, 6.54, 8.05], [-2.16, 11.2, 7.22], [-4.33, 10.57, 8.57], [-4.33, 7.85, 8.68], [0.0, 14.05, 11.2], [-0.0, 11.4, 11.12], [-2.16, 10.57, 12.4], [-2.16, 7.92, 12.4], [6.49, 7.05, 14.9], [-2.16, 11.44, 14.9], [-4.33, 10.57, 16.15], [-4.33, 7.92, 16.15], [-0.0, 14.1, 18.64], [-0.0, 11.44, 18.64], [-2.16, 10.57, 19.89], [-2.16, 7.92, 19.89], [6.49, 7.05, 22.39], [-2.16, 11.44, 22.39], [4.33, 3.52, 23.61], [-4.31, 7.91, 23.71], [-8.64, 7.03, 26.27], [0.08, 11.43, 26.07], [-2.13, 11.08, 27.51], [-2.21, 7.41, 28.02], [2.17, 6.54, 8.05], [2.16, 4.15, 7.22], [0.0, 3.52, 8.57], [0.0, 0.8, 8.68], [4.33, 7.0, 11.2], [4.33, 4.35, 11.12], [2.16, 3.52, 12.4], [-6.49, 7.92, 12.4], [2.16, 7.05, 14.9], [2.16, 4.39, 14.9], [0.0, 3.52, 16.15], [0.0, 0.87, 16.15], [4.33, 7.05, 18.64], [4.33, 4.39, 18.64], [2.16, 3.52, 19.89], [-6.49, 7.92, 19.89], [2.16, 7.05, 22.39], [2.16, 4.39, 22.39], [-0.0, 3.42, 23.49], [0.01, 0.81, 23.76], [4.29, 6.94, 26.23], [4.2, 4.31, 26.14], [2.0, 3.81, 27.63], [-6.17, 7.55, 27.81], [-6.49, 6.54, 8.05], [2.16, 11.2, 7.22], [0.0, 10.57, 8.57], [0.0, 7.85, 8.68], [-4.33, 7.0, 11.2], [-4.33, 4.35, 11.12], [2.16, 10.57, 12.4], [2.16, 7.92, 12.4], [-6.49, 7.05, 14.9], [2.16, 11.44, 14.9], [0.0, 10.57, 16.15], [0.0, 7.92, 16.15], [-4.33, 7.05, 18.64], [-4.33, 4.39, 18.64], [2.16, 10.57, 19.89], [2.16, 7.92, 19.89], [-6.49, 7.05, 22.39], [2.16, 11.44, 22.39], [0.0, 10.59, 23.59], [-0.02, 7.95, 23.69], [-4.25, 6.78, 26.05], [-4.22, 4.17, 26.01], [2.24, 10.85, 27.57], [1.92, 7.72, 27.76], [-2.16, 6.54, 8.05], [-2.16, 4.15, 7.22], [4.33, 10.57, 8.57], [4.33, 7.85, 8.68], [0.0, 7.0, 11.2], [-0.0, 4.35, 11.12], [-2.16, 3.52, 12.4], [6.49, 7.92, 12.4], [-2.16, 7.05, 14.9], [-2.16, 4.39, 14.9], [4.33, 10.57, 16.15], [4.33, 7.92, 16.15], [-0.0, 7.05, 18.64], [-0.0, 4.39, 18.64], [-2.16, 3.52, 19.89], [6.49, 7.92, 19.89], [-2.16, 7.05, 22.39], [-2.16, 4.39, 22.39], [4.33, 10.48, 23.52], [4.32, 7.84, 23.75], [-0.09, 7.01, 26.1], [0.07, 4.4, 25.93], [-1.98, 3.94, 27.52], [6.45, 7.5, 27.83], [-6.82, 8.23, 40.74], [-0.39, 2.94, 40.74], [-0.34, 9.95, 40.78], [-2.41, 11.78, 40.75], [1.31, 12.34, 40.55], [7.89, 7.15, 40.48], [1.36, 5.4, 40.46], [3.61, 3.61, 40.45], [-0.63, 11.92, 38.69], [1.53, 10.1, 38.68], [1.48, 3.12, 38.69], [-4.97, 8.45, 38.63], [3.19, 5.42, 38.36], [-3.24, 10.77, 38.32], [-1.16, 1.98, 38.36], [-7.61, 7.3, 38.34], [1.17, 5.03, 36.48], [3.32, 3.22, 36.5], [7.63, 6.79, 36.49], [1.18, 12.11, 36.43], [0.69, 2.08, 36.21], [-5.77, 7.4, 36.14], [0.7, 9.16, 36.16], [-1.46, 10.96, 36.15], [-5.67, 5.18, 34.3], [-7.84, 6.89, 34.3], [-3.54, 10.45, 34.32], [3.01, 5.22, 34.26], [6.82, 5.71, 34.05], [0.38, 11.05, 33.98], [2.52, 2.23, 33.98], [0.38, 4.06, 33.99], [0.49, 8.84, 32.09], [-1.71, 10.56, 32.15], [-6.05, 7.08, 32.07], [0.54, 1.93, 32.11], [-4.3, 9.34, 31.81], [2.27, 4.15, 31.77], [0.02, 12.93, 31.79], [2.19, 11.25, 31.87], [2.37, 2.02, 29.95], [0.11, 3.67, 29.97], [0.12, 10.69, 30.01], [6.74, 5.69, 29.89], [-6.78, 5.85, 29.68], [-0.13, 0.8, 29.81], [1.97, 5.96, 29.71], [4.22, 4.23, 29.65], [-2.49, 4.7, 40.74], [-4.72, 6.47, 40.74], [3.99, 6.43, 40.78], [1.91, 8.26, 40.75], [5.64, 8.82, 40.55], [3.56, 10.67, 40.48], [-2.97, 8.93, 40.46], [-0.72, 7.14, 40.45], [3.7, 8.4, 38.69], [5.86, 6.57, 38.68], [-2.85, 6.64, 38.69], [-0.64, 4.93, 38.63], [-1.14, 8.94, 38.36], [1.09, 7.25, 38.32], [-5.48, 5.5, 38.36], [-3.28, 3.78, 38.34], [-3.16, 8.55, 36.48], [-1.01, 6.74, 36.5], [3.3, 10.31, 36.49], [5.51, 8.59, 36.43], [-3.64, 5.6, 36.21], [-1.44, 3.88, 36.14], [5.03, 5.63, 36.16], [2.87, 7.44, 36.15], [-1.33, 1.66, 34.32], [-3.52, 3.36, 34.31], [0.79, 6.93, 34.32], [-1.32, 8.74, 34.27], [2.5, 9.25, 34.04], [4.7, 7.52, 33.98], [-1.82, 5.77, 33.98], [-3.96, 7.57, 33.98], [4.85, 5.3, 32.08], [2.6, 7.05, 32.12], [-1.71, 3.56, 32.13], [-3.83, 5.41, 32.05], [0.03, 5.82, 31.83], [-2.09, 7.64, 31.8], [4.37, 9.41, 31.82], [6.55, 7.71, 31.89], [-1.99, 5.48, 29.99], [-4.26, 7.18, 29.87], [4.45, 7.18, 30.1], [2.4, 9.15, 29.95], [-2.44, 2.29, 29.76], [-4.52, 4.25, 29.7], [-2.36, 9.4, 29.77], [-0.12, 7.74, 29.68]], "relaxed_positions_A": [[6.5, 6.54, 8.05], [-2.16, 11.2, 7.22], [-4.33, 10.57, 8.57], [-4.33, 7.85, 8.68], [0.0, 14.05, 11.2], [-0.0, 11.4, 11.12], [-2.16, 10.57, 12.4], [-2.16, 7.92, 12.4], [6.49, 7.05, 14.9], [-2.16, 11.44, 14.9], [-4.33, 10.57, 16.15], [-4.33, 7.92, 16.15], [0.0, 14.1, 18.64], [0.0, 11.44, 18.64], [-2.16, 10.57, 19.89], [-2.16, 7.92, 19.89], [6.49, 7.05, 22.39], [-2.16, 11.44, 22.39], [4.33, 3.5, 23.6], [-4.32, 7.89, 23.7], [-8.57, 6.99, 26.23], [0.06, 11.38, 26.06], [-2.2, 11.17, 27.51], [-2.2, 7.47, 28.02], [2.17, 6.54, 8.05], [2.16, 4.15, 7.22], [0.0, 3.52, 8.57], [0.0, 0.8, 8.68], [4.33, 7.0, 11.2], [4.33, 4.35, 11.12], [2.16, 3.52, 12.4], [-6.49, 7.92, 12.4], [2.16, 7.05, 14.9], [2.16, 4.39, 14.9], [0.0, 3.52, 16.15], [0.0, 0.87, 16.15], [4.33, 7.05, 18.64], [4.33, 4.39, 18.64], [2.16, 3.52, 19.89], [-6.49, 7.92, 19.89], [2.16, 7.05, 22.39], [2.16, 4.39, 22.39], [-0.0, 3.43, 23.51], [0.01, 0.81, 23.71], [4.3, 6.95, 26.25], [4.18, 4.31, 26.09], [2.03, 3.79, 27.68], [-6.24, 7.55, 27.76], [-6.49, 6.54, 8.05], [2.16, 11.2, 7.22], [0.0, 10.57, 8.57], [0.0, 7.85, 8.68], [-4.33, 7.0, 11.2], [-4.33, 4.35, 11.12], [2.16, 10.57, 12.4], [2.16, 7.92, 12.4], [-6.49, 7.05, 14.9], [2.16, 11.44, 14.9], [0.0, 10.57, 16.15], [0.0, 7.92, 16.15], [-4.33, 7.05, 18.64], [-4.33, 4.39, 18.64], [2.16, 10.57, 19.89], [2.16, 7.92, 19.89], [-6.49, 7.05, 22.39], [2.16, 11.44, 22.39], [-0.0, 10.56, 23.59], [-0.01, 7.91, 23.69], [-4.23, 6.79, 26.11], [-4.2, 4.18, 26.01], [2.24, 10.86, 27.58], [2.0, 7.73, 27.75], [-2.16, 6.54, 8.05], [-2.16, 4.15, 7.22], [4.33, 10.57, 8.57], [4.33, 7.85, 8.68], [0.0, 7.0, 11.2], [-0.0, 4.35, 11.12], [-2.16, 3.52, 12.4], [6.49, 7.92, 12.4], [-2.16, 7.05, 14.9], [-2.16, 4.39, 14.9], [4.33, 10.57, 16.15], [4.33, 7.92, 16.15], [0.0, 7.05, 18.64], [0.0, 4.39, 18.64], [-2.16, 3.52, 19.89], [6.49, 7.92, 19.89], [-2.16, 7.05, 22.39], [-2.16, 4.39, 22.39], [4.33, 10.48, 23.53], [4.32, 7.84, 23.72], [-0.06, 7.01, 26.17], [0.09, 4.39, 25.93], [-1.95, 3.92, 27.54], [6.55, 7.54, 27.73], [-6.83, 8.23, 40.79], [-0.4, 2.95, 40.79], [-0.35, 9.96, 40.84], [-2.43, 11.79, 40.81], [1.3, 12.35, 40.6], [7.87, 7.15, 40.54], [1.35, 5.41, 40.51], [3.59, 3.62, 40.51], [-0.64, 11.93, 38.74], [1.52, 10.1, 38.74], [1.46, 3.13, 38.75], [-4.99, 8.46, 38.68], [3.17, 5.42, 38.41], [-3.26, 10.78, 38.37], [-1.17, 1.99, 38.42], [-7.62, 7.31, 38.39], [1.16, 5.03, 36.53], [3.31, 3.22, 36.55], [7.62, 6.79, 36.55], [1.17, 12.12, 36.49], [0.67, 2.09, 36.26], [-5.78, 7.41, 36.2], [0.69, 9.16, 36.21], [-1.47, 10.97, 36.2], [-5.67, 5.19, 34.35], [-7.87, 6.87, 34.34], [-3.55, 10.45, 34.37], [3.01, 5.24, 34.33], [6.81, 5.71, 34.09], [0.36, 11.06, 34.01], [2.52, 2.23, 34.03], [0.38, 4.07, 34.04], [0.47, 8.84, 32.14], [-1.74, 10.56, 32.18], [-6.04, 7.09, 32.14], [0.53, 1.93, 32.17], [-4.31, 9.35, 31.88], [2.26, 4.16, 31.83], [0.02, 12.97, 31.82], [2.19, 11.27, 31.92], [2.32, 1.97, 29.99], [0.11, 3.69, 30.03], [0.12, 10.74, 30.05], [6.68, 5.73, 29.88], [-6.75, 5.87, 29.73], [-0.17, 0.79, 29.84], [1.99, 5.98, 29.76], [4.2, 4.23, 29.78], [-2.5, 4.71, 40.79], [-4.73, 6.47, 40.79], [3.98, 6.43, 40.84], [1.9, 8.27, 40.81], [5.62, 8.83, 40.6], [3.54, 10.68, 40.54], [-2.98, 8.93, 40.51], [-0.73, 7.14, 40.51], [3.69, 8.41, 38.74], [5.85, 6.58, 38.74], [-2.87, 6.65, 38.75], [-0.66, 4.93, 38.68], [-1.15, 8.95, 38.41], [1.07, 7.25, 38.37], [-5.5, 5.51, 38.42], [-3.29, 3.78, 38.39], [-3.17, 8.56, 36.53], [-1.02, 6.75, 36.55], [3.29, 10.32, 36.55], [5.5, 8.59, 36.49], [-3.66, 5.61, 36.26], [-1.46, 3.88, 36.2], [5.02, 5.64, 36.21], [2.86, 7.44, 36.2], [-1.35, 1.66, 34.37], [-3.54, 3.36, 34.35], [0.78, 6.94, 34.38], [-1.32, 8.76, 34.31], [2.47, 9.24, 34.08], [4.69, 7.54, 34.01], [-1.82, 5.77, 34.02], [-3.96, 7.58, 34.03], [4.84, 5.29, 32.18], [2.58, 7.05, 32.18], [-1.71, 3.57, 32.17], [-3.82, 5.45, 32.09], [0.02, 5.84, 31.88], [-2.09, 7.67, 31.81], [4.37, 9.47, 31.85], [6.56, 7.74, 31.91], [-1.99, 5.44, 30.0], [-4.25, 7.17, 29.89], [4.45, 7.21, 30.2], [2.39, 9.2, 29.95], [-2.43, 2.32, 29.78], [-4.51, 4.27, 29.7], [-2.38, 9.47, 29.78], [-0.12, 7.76, 29.72]], "largest_force_eV_per_A": 0.045}, "notes_on_the_results": {"warnings": ["The Fermi level has reached r²SCAN's own conduction band, whose carriers hold it back, so the barriers are less sure. The edges are read just behind the relaxed atoms.", "A negative barrier's size isn't reliable, since the edges were corrected after the charge had settled, and the k-mesh misses the band's extremum. It means that there is little or no barrier, and that the other is about the gap."]}, "run_times": ["structure search with the learned potential PET-MAD and D3 (192 atoms): 310 s on 16 vCPUs (AMD EPYC).", "r²SCAN+rVV10 potentials and edges of a bulk crystal in our DFT code (4 atoms): 6 s on 16 vCPUs (AMD EPYC).", "HSE06 band edges of a bulk crystal in our DFT code (4 atoms): 26 s on 16 vCPUs (Intel Xeon).", "r²SCAN+rVV10 relaxation of a slab in our DFT code, 3 runs (96 to 192 atoms): 113 to 881 s each on 16 vCPUs (Intel Xeon).", "r²SCAN+rVV10 single point of a slab in our DFT code (192 atoms): 382 s on 60 vCPUs (AMD EPYC).", "r²SCAN+rVV10 single point of a slab in our DFT code, 2 runs (96 atoms): 132 to 369 s each on 16 vCPUs (Intel Xeon)."]}